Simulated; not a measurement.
{"material": "P6₃mc ZnO(0001)A on P2₁/c Ag₂SiS₃(10-1)", "family": "junctions of semiconductors and insulators", "design": {"substrate": "Ag2SiS3", "film": "ZnO", "fit": 1}, "method": "One abrupt interface between two stoichiometric slabs in vacuum, at 0 K, with the film strained to the substrate. Indices are on the axes of each space group's standard setting. Each crystal was relaxed beforehand in r²SCAN+rVV10 in VASP. The learned potential PET-MAD ranked its faces and endings, and with D3 chose the arrangement, and but for magnetic metals and some other magnets set the film's thinning and inner displacements and each slab's far face, which DFT holds as they are. r²SCAN+rVV10 in our DFT code (PAW, 480 eV, dipole correction) relaxed up to 6 Å on each side of the interface, and the same atoms of each slab alone, for up to three pairs of endings. The values are those of the pair with the highest work of separation less the cost of its two cuts, which is the potential's less what the bare slabs gain in DFT. Band edges are those of the unstrained bulk crystals in HSE06, plus any spin–orbit shift from r²SCAN in VASP, lined up by the atoms' potentials in each slab's middle, and followed to the interface along any field there.", "check_against_measurements": {"summary": "The valence offsets were compared with published measurements on 103 pairs, whatever face was measured, and the conduction offsets on 40, many of them derived from measured gaps. They were 0.91 and 0.93 eV off (root mean square). Half of the valence offsets were within 0.38 eV, but 19 missed by over 1 eV, and the worst by 3.9 eV. Sorted afterwards, those with a face that is said to be made neutral by a partly filled plane, or with a warning of a field, did no better than predicting no change, and those with a gap of over 6 eV were about 1.2 eV off. The work and the dipole are unchecked. About a fifth of the library was added after this comparison: most of its magnets, ordered alloys and semimetals, every crystal of over 24 atoms, and those with Pr, Nd or a noble gas.", "properties": {"valence offset": {"bar": "missed, with a mean error in a change of 0.92 eV, against a bar of 0.35 and 1.76 for predicting no change", "least_change_taken_as_resolved": "0.95 eV"}, "conduction offset": {"bar": "missed, with a mean error in a change of 0.70 eV, against a bar of 0.35 and 1.42 for predicting no change", "least_change_taken_as_resolved": "0.95 eV"}}}, "warnings": ["Nothing tests how far the two crystals would react in time, or whether this interface could be grown. Other faces, endings or oxygen contents can give very different values."], "caution": "Some of these results are doubtful; see the notes after them.", "substrate": {"formula": "Ag2SiS3", "space_group": "P2_1/c", "lattice_lengths_A": [6.587, 6.612, 13.043], "face": "(10-1)", "cells_in_the_ending": 1, "outer_planes_before_relaxing": "Ag, S₂ at 0.7 Å, SiS at 1.4 Å, Ag₂ at 2.5 Å (the cut goes through a plane of S₃, and leaves it partly filled, with S₂)", "on_the_relaxed_bare_face": "each element's outermost atom lies at a depth of 0.0 Å for S, 0.1 Å for Ag and 0.8 Å for Si", "hse06_gap_eV": 2.51, "r2scan_rvv10_gap_without_spin_orbit_coupling_eV": 1.82, "spin_orbit_coupling_included": true, "bare_ionisation_energy_eV": 6.55, "bare_electron_affinity_eV": 4.04}, "film": {"formula": "ZnO", "space_group": "P6_3mc", "lattice_lengths_A": [3.232, 3.232, 5.202], "face": "(0001)A", "cells_in_the_ending": 4, "outer_planes_before_relaxing": "O, Zn₄ at 2.0 Å, O₄ at 2.6 Å", "on_the_relaxed_bare_face": "each element's outermost atom lies at a depth of 0.0 Å for O and 1.0 Å for Zn", "note": "The lattice lengths are the unstrained crystal's, and the bare levels the strained film's.", "hse06_gap_eV": 2.52, "r2scan_rvv10_gap_without_spin_orbit_coupling_eV": 1.19, "spin_orbit_coupling_included": true, "bare_ionisation_energy_eV": 7.11, "bare_electron_affinity_eV": 4.59}, "fit": "8 cells of ZnO(0001)A on 1 of Ag₂SiS₃(10-1), with [11-20] along [010], in 76.3 Å² and 216 atoms; the film is strained by +3.1% and +2.3% in the plane and −2.9% along its normal", "values": {"valence_offset_eV": -1.13, "conduction_offset_eV": -1.12, "work_of_separation_J_per_m2": 0.73, "shortest_distance_across_A": 1.63, "interface_dipole_eV": -0.57, "alignment": "staggered (type II), with the lower conduction edge in ZnO and the higher valence edge in Ag₂SiS₃"}, "standard_errors": {"valence_offset_eV": 0.2, "conduction_offset_eV": 0.2, "interface_dipole_eV": 0.2}, "definitions": {"valence_offset_eV": "The film's valence edge less the substrate's.", "conduction_offset_eV": "The film's conduction edge less the substrate's.", "work_of_separation_J_per_m2": "The energy to part the interface into two relaxed slabs, with the film still strained.", "shortest_distance_across_A": "The shortest distance between an atom of the substrate and one of the film.", "interface_dipole_eV": "How far joining raises the film's levels against the substrate's, from where a common vacuum level puts them.", "standard_errors": "Rough allowances for tied endings, a field in a slab, charge in r²SCAN's bands or a semimetal's gap on the k-mesh. They aren't statistical, and leave out the method's own error."}, "search": ["the learned potential PET-MAD, with D3's dispersion, relaxed 32 placings of 2 pairs of endings, and has a work of separation of 0.78 J/m² for this one", "Ag₂SiS₃ ends, before relaxing and in one cell of its face, in Ag, S₂ at 0.7 Å, SiS at 1.4 Å, Ag₂ at 2.5 Å (the cut goes through a plane of S₃, and leaves it partly filled, with S₂)", "ZnO(0001)A is made neutral by a partly filled outer plane, and ends, before relaxing and in 4 cells of its face, in O, Zn₄ at 2.0 Å, O₄ at 2.6 Å"], "other_endings": ["in the same DFT with ZnO ending in Zn₃, O₄ at 0.6 Å, Zn₄ at 2.6 Å, which ranks 0.13 J/m² behind: valence offset −0.02 eV, conduction offset −0.01 eV, dipole −0.30 eV and work of separation 0.65 J/m², with a bare ionisation energy of 6.27 eV for ZnO and O–Ag nearest across (its joined cell's furthest atom, of Ag, moved 0.84 Å; less sure, for a field in a slab, next to no gap in the joined cell and states deep in a bare slab's gap)"], "bonding": "shortest distance across 1.63 Å (O–S, the film's atom first); contacts within 1.17 times their covalent radii and 0.7 Å of both atoms' shortest: O–S 1.3 per nm² at 1.63 Å, O–Ag 2.6 per nm² at 2.17–2.18 Å, Zn–S 2.6 per nm² at 2.38–2.51 Å, Zn–Ag 2.6 per nm² at 2.71–2.99 Å", "structure": {"cell_A": [[6.612, 0.0, 0.0], [0.0, 11.539, 0.0], [0.0, 0.0, 56.0]], "symbols": "Ag S S S Si Ag Ag Ag Si S S S S S S Si Ag Ag Ag Ag Si S S S S S S Si Ag Ag Ag Ag Si S S S S S S Si Ag Ag Ag Ag Si S S S S S S Si Ag Ag Ag Ag Si S S S S S S Si Ag Ag Ag Si S S S Ag O O O Zn Zn Zn Zn O O O O Zn Zn Zn Zn O O O O Zn Zn Zn Zn O O O O Zn Zn Zn Zn O O O O Zn Zn Zn Zn O O O O Zn Zn Zn Zn O O O O Zn Zn Zn Zn O O O O Zn Zn Zn Zn O O O O Zn Zn Zn Zn O O O O Zn Zn Zn Zn O O O O Zn Zn Zn Zn O O O O Zn Zn Zn Zn O O O O Zn Zn Zn Zn O O O O Zn Zn Zn Zn O O O O Zn Zn Zn Zn O O O O Zn Zn Zn Zn O O O O Zn Zn Zn Zn O O O O Zn Zn Zn Zn O", "substrate_atoms": 72, "positions_from_the_learned_potential_A": [[2.66, 9.86, 6.86], [4.88, 8.89, 6.78], [4.2, 0.82, 6.74], [0.83, 11.3, 7.42], [5.29, 10.81, 7.53], [3.35, 1.84, 8.8], [3.8, 8.37, 9.1], [0.91, 3.63, 9.88], [0.85, 11.02, 9.57], [5.34, 10.75, 9.76], [5.0, 3.42, 9.95], [5.48, 6.8, 10.12], [1.85, 9.32, 10.32], [1.56, 1.22, 10.54], [2.25, 5.5, 10.76], [4.41, 5.21, 10.88], [3.84, 0.48, 11.3], [0.19, 8.0, 11.89], [6.21, 2.49, 12.09], [2.57, 9.78, 12.73], [2.28, 5.27, 12.95], [4.44, 4.98, 13.07], [4.98, 9.27, 13.29], [4.6, 1.23, 13.51], [1.29, 3.56, 13.64], [1.68, 7.07, 13.86], [1.13, 11.35, 14.07], [5.59, 11.06, 14.2], [5.88, 6.56, 14.41], [3.08, 2.45, 15.17], [3.53, 8.25, 15.27], [0.73, 4.15, 16.03], [1.03, 11.18, 16.24], [5.48, 10.89, 16.36], [4.94, 3.64, 16.58], [5.32, 7.14, 16.8], [2.01, 9.47, 16.93], [1.63, 1.44, 17.15], [2.18, 5.72, 17.36], [4.33, 5.43, 17.49], [4.04, 0.93, 17.7], [0.22, 8.36, 18.46], [6.39, 2.62, 18.56], [2.57, 10.05, 19.32], [2.28, 5.55, 19.53], [4.44, 5.26, 19.65], [4.98, 9.55, 19.87], [4.6, 1.51, 20.09], [1.29, 3.84, 20.22], [1.68, 7.34, 20.44], [1.13, 0.09, 20.65], [5.59, 11.34, 20.78], [5.88, 6.84, 20.99], [2.89, 2.57, 21.67], [3.55, 8.47, 21.83], [0.49, 4.67, 22.38], [1.1, 11.38, 22.84], [5.54, 11.13, 22.98], [4.77, 3.94, 23.11], [5.33, 7.4, 23.44], [1.92, 9.61, 23.64], [1.74, 1.53, 23.87], [2.1, 6.06, 23.71], [4.22, 5.76, 24.03], [4.22, 1.44, 23.95], [0.02, 9.51, 25.36], [6.49, 3.05, 24.6], [2.03, 5.84, 25.82], [4.12, 5.69, 26.23], [1.12, 3.98, 26.51], [0.98, 7.41, 26.65], [3.59, 9.66, 25.4], [0.68, 3.03, 49.26], [5.61, 5.97, 49.25], [3.92, 3.04, 49.26], [5.6, 2.4, 48.75], [0.38, 4.81, 48.75], [2.3, 2.08, 48.83], [4.22, 4.81, 48.75], [5.61, 2.06, 46.81], [0.66, 4.97, 46.81], [2.3, 2.08, 46.77], [3.94, 4.97, 46.81], [2.3, 5.93, 46.25], [0.67, 3.03, 46.25], [5.61, 5.96, 46.25], [3.93, 3.03, 46.25], [2.3, 5.93, 44.27], [0.65, 3.05, 44.27], [5.61, 5.93, 44.27], [3.95, 3.05, 44.27], [5.61, 2.08, 43.74], [0.65, 4.97, 43.74], [2.3, 2.08, 43.74], [3.95, 4.97, 43.74], [5.61, 2.08, 41.74], [0.65, 4.97, 41.74], [2.3, 2.08, 41.74], [3.95, 4.97, 41.74], [2.3, 5.94, 41.21], [0.65, 3.05, 41.21], [5.61, 5.94, 41.21], [3.95, 3.05, 41.21], [2.3, 5.93, 39.22], [0.65, 3.05, 39.22], [5.61, 5.93, 39.22], [3.95, 3.05, 39.22], [5.61, 2.08, 38.68], [0.65, 4.97, 38.68], [2.3, 2.08, 38.68], [3.95, 4.97, 38.68], [5.61, 2.08, 36.69], [0.65, 4.97, 36.69], [2.3, 2.08, 36.69], [3.95, 4.97, 36.69], [2.3, 5.94, 36.16], [0.65, 3.05, 36.16], [5.61, 5.94, 36.16], [3.95, 3.05, 36.16], [2.3, 5.93, 34.16], [0.65, 3.05, 34.16], [5.61, 5.93, 34.16], [3.95, 3.05, 34.16], [5.61, 2.08, 33.63], [0.65, 4.97, 33.63], [2.3, 2.08, 33.63], [3.95, 4.97, 33.63], [5.6, 2.06, 31.59], [0.62, 4.98, 31.62], [2.33, 2.05, 31.62], [3.97, 4.99, 31.61], [2.29, 5.94, 31.17], [0.68, 3.06, 31.23], [5.62, 6.0, 31.09], [3.94, 3.07, 31.2], [2.3, 5.87, 29.16], [0.66, 3.02, 29.23], [5.62, 6.04, 29.06], [3.99, 3.08, 29.15], [5.62, 2.08, 29.02], [0.61, 4.97, 28.69], [2.33, 2.12, 28.57], [4.0, 4.99, 28.77], [2.27, 2.91, 26.77], [3.98, 8.8, 49.26], [2.3, 0.2, 49.25], [0.61, 8.81, 49.26], [2.3, 8.17, 48.75], [3.69, 10.58, 48.75], [5.61, 7.85, 48.83], [0.92, 10.58, 48.75], [2.3, 7.83, 46.81], [3.97, 10.74, 46.81], [5.61, 7.85, 46.77], [0.63, 10.74, 46.81], [5.61, 0.16, 46.25], [3.98, 8.8, 46.25], [2.3, 0.19, 46.25], [0.62, 8.8, 46.25], [5.61, 0.16, 44.27], [3.95, 8.82, 44.27], [2.3, 0.16, 44.27], [0.65, 8.82, 44.27], [2.3, 7.85, 43.74], [3.95, 10.74, 43.74], [5.61, 7.85, 43.74], [0.65, 10.74, 43.74], [2.3, 7.85, 41.74], [3.95, 10.74, 41.74], [5.61, 7.85, 41.74], [0.65, 10.74, 41.74], [5.61, 0.17, 41.21], [3.95, 8.82, 41.21], [2.3, 0.17, 41.21], [0.65, 8.82, 41.21], [5.61, 0.16, 39.22], [3.95, 8.82, 39.22], [2.3, 0.16, 39.22], [0.65, 8.82, 39.22], [2.3, 7.85, 38.68], [3.95, 10.74, 38.68], [5.61, 7.85, 38.68], [0.65, 10.74, 38.68], [2.3, 7.85, 36.69], [3.95, 10.74, 36.69], [5.61, 7.85, 36.69], [0.65, 10.74, 36.69], [5.61, 0.17, 36.16], [3.95, 8.82, 36.16], [2.3, 0.17, 36.16], [0.65, 8.82, 36.16], [5.61, 0.16, 34.16], [3.95, 8.82, 34.16], [2.3, 0.16, 34.16], [0.65, 8.82, 34.16], [2.3, 7.85, 33.63], [3.95, 10.74, 33.63], [5.61, 7.85, 33.63], [0.65, 10.74, 33.63], [2.26, 7.85, 31.64], [3.96, 10.72, 31.62], [5.57, 7.87, 31.65], [0.69, 10.76, 31.58], [5.6, 0.11, 31.16], [3.92, 8.8, 31.1], [2.36, 0.16, 31.04], [0.61, 8.81, 31.15], [5.62, 0.17, 29.1], [3.79, 8.74, 29.14], [2.41, 0.16, 28.94], [0.55, 8.89, 29.16], [2.17, 7.81, 28.65], [4.08, 10.59, 28.38], [5.5, 8.06, 28.33], [0.69, 10.77, 28.82], [5.06, 9.6, 26.96]], "relaxed_positions_A": [[2.66, 9.86, 6.86], [4.88, 8.89, 6.78], [4.2, 0.82, 6.74], [0.83, 11.3, 7.42], [5.29, 10.81, 7.53], [3.35, 1.84, 8.8], [3.8, 8.37, 9.1], [0.91, 3.63, 9.88], [0.85, 11.02, 9.57], [5.34, 10.75, 9.76], [5.0, 3.42, 9.95], [5.48, 6.8, 10.12], [1.85, 9.32, 10.32], [1.56, 1.22, 10.54], [2.25, 5.5, 10.76], [4.41, 5.21, 10.88], [3.84, 0.48, 11.3], [0.19, 8.0, 11.89], [6.21, 2.49, 12.09], [2.57, 9.78, 12.73], [2.28, 5.27, 12.95], [4.44, 4.98, 13.07], [4.98, 9.27, 13.29], [4.6, 1.23, 13.51], [1.29, 3.56, 13.64], [1.68, 7.07, 13.86], [1.13, 11.35, 14.07], [5.59, 11.06, 14.2], [5.88, 6.56, 14.41], [3.08, 2.45, 15.17], [3.53, 8.25, 15.27], [0.73, 4.15, 16.03], [1.03, 11.18, 16.24], [5.48, 10.89, 16.36], [4.94, 3.64, 16.58], [5.32, 7.14, 16.8], [2.01, 9.47, 16.93], [1.63, 1.44, 17.15], [2.18, 5.72, 17.36], [4.33, 5.43, 17.49], [4.04, 0.93, 17.7], [0.22, 8.36, 18.46], [6.39, 2.62, 18.56], [2.57, 10.05, 19.32], [2.28, 5.55, 19.53], [4.44, 5.26, 19.65], [4.98, 9.55, 19.87], [4.6, 1.51, 20.09], [1.29, 3.84, 20.22], [1.68, 7.34, 20.44], [1.13, 0.09, 20.65], [5.59, 11.34, 20.78], [5.88, 6.84, 20.99], [3.21, 2.89, 21.74], [3.53, 8.49, 21.92], [0.63, 3.9, 22.69], [1.06, 11.51, 22.84], [5.51, 11.33, 22.95], [4.88, 3.69, 23.5], [5.34, 7.31, 23.37], [1.96, 9.77, 23.69], [1.77, 1.68, 23.83], [2.14, 5.92, 23.47], [4.26, 5.63, 23.94], [3.91, 1.7, 25.56], [0.24, 9.98, 25.53], [6.57, 1.4, 25.74], [1.92, 5.93, 25.59], [3.98, 5.9, 26.15], [0.95, 4.1, 26.24], [0.82, 7.49, 26.36], [3.77, 10.11, 25.3], [0.52, 3.01, 49.02], [5.45, 5.95, 49.01], [3.76, 3.02, 49.02], [5.45, 2.38, 48.51], [0.22, 4.79, 48.51], [2.15, 2.06, 48.58], [4.07, 4.79, 48.51], [5.45, 2.04, 46.57], [0.51, 4.95, 46.57], [2.15, 2.06, 46.53], [3.78, 4.95, 46.57], [2.14, 5.91, 46.0], [0.52, 3.01, 46.01], [5.45, 5.94, 46.01], [3.77, 3.01, 46.01], [2.14, 5.91, 44.03], [0.49, 3.03, 44.03], [5.45, 5.91, 44.03], [3.8, 3.03, 44.03], [5.45, 2.06, 43.49], [0.49, 4.94, 43.49], [2.14, 2.06, 43.49], [3.8, 4.94, 43.49], [5.45, 2.06, 41.5], [0.49, 4.95, 41.5], [2.14, 2.06, 41.5], [3.8, 4.95, 41.5], [2.14, 5.91, 40.97], [0.49, 3.03, 40.97], [5.45, 5.91, 40.97], [3.8, 3.03, 40.97], [2.14, 5.91, 38.97], [0.49, 3.03, 38.97], [5.45, 5.91, 38.97], [3.8, 3.03, 38.97], [5.45, 2.06, 38.44], [0.49, 4.94, 38.44], [2.14, 2.06, 38.44], [3.8, 4.94, 38.44], [5.45, 2.06, 36.45], [0.49, 4.95, 36.45], [2.14, 2.06, 36.45], [3.8, 4.95, 36.45], [2.14, 5.91, 35.91], [0.49, 3.03, 35.91], [5.45, 5.91, 35.91], [3.8, 3.03, 35.91], [2.14, 5.91, 33.92], [0.49, 3.03, 33.92], [5.45, 5.91, 33.92], [3.8, 3.03, 33.92], [5.45, 2.06, 33.39], [0.49, 4.94, 33.39], [2.14, 2.06, 33.39], [3.8, 4.94, 33.39], [5.44, 2.05, 31.44], [0.48, 4.93, 31.4], [2.16, 2.04, 31.37], [3.83, 4.94, 31.39], [2.15, 5.9, 30.92], [0.48, 2.99, 30.89], [5.47, 5.96, 30.85], [3.83, 3.01, 30.86], [2.16, 5.84, 28.93], [0.41, 2.96, 28.93], [5.48, 6.01, 28.85], [3.86, 3.03, 28.86], [5.42, 2.0, 28.12], [0.46, 4.93, 28.43], [2.13, 2.11, 28.36], [3.85, 4.94, 28.47], [2.14, 3.05, 26.58], [3.83, 8.78, 49.02], [2.15, 0.18, 49.01], [0.46, 8.79, 49.02], [2.14, 8.15, 48.51], [3.53, 10.56, 48.51], [5.45, 7.83, 48.58], [0.76, 10.56, 48.51], [2.14, 7.81, 46.57], [3.81, 10.72, 46.57], [5.45, 7.83, 46.53], [0.48, 10.72, 46.57], [5.45, 0.14, 46.0], [3.82, 8.78, 46.01], [2.15, 0.17, 46.01], [0.47, 8.78, 46.01], [5.45, 0.14, 44.03], [3.8, 8.8, 44.03], [2.14, 0.14, 44.03], [0.49, 8.8, 44.03], [2.14, 7.83, 43.49], [3.8, 10.71, 43.49], [5.45, 7.83, 43.49], [0.49, 10.71, 43.49], [2.14, 7.83, 41.5], [3.8, 10.72, 41.5], [5.45, 7.83, 41.5], [0.49, 10.72, 41.5], [5.45, 0.14, 40.97], [3.8, 8.8, 40.97], [2.14, 0.14, 40.97], [0.49, 8.8, 40.97], [5.45, 0.14, 38.97], [3.8, 8.8, 38.97], [2.14, 0.14, 38.97], [0.49, 8.8, 38.97], [2.14, 7.83, 38.44], [3.8, 10.71, 38.44], [5.45, 7.83, 38.44], [0.49, 10.71, 38.44], [2.14, 7.83, 36.45], [3.8, 10.72, 36.45], [5.45, 7.83, 36.45], [0.49, 10.72, 36.45], [5.45, 0.14, 35.91], [3.8, 8.8, 35.91], [2.14, 0.14, 35.91], [0.49, 8.8, 35.91], [5.45, 0.14, 33.92], [3.8, 8.8, 33.92], [2.14, 0.14, 33.92], [0.49, 8.8, 33.92], [2.14, 7.83, 33.39], [3.8, 10.71, 33.39], [5.45, 7.83, 33.39], [0.49, 10.71, 33.39], [2.11, 7.82, 31.41], [3.78, 10.7, 31.39], [5.42, 7.85, 31.42], [0.52, 10.75, 31.39], [5.44, 0.15, 30.89], [3.77, 8.78, 30.85], [2.17, 0.13, 30.76], [0.47, 8.82, 30.91], [5.42, 0.19, 28.93], [3.64, 8.72, 28.88], [2.17, 0.12, 28.67], [0.43, 8.88, 28.96], [2.01, 7.78, 28.4], [3.89, 10.63, 28.21], [5.39, 8.03, 28.16], [0.39, 10.74, 28.36], [5.18, 9.74, 26.91]], "largest_force_eV_per_A": 0.061}, "notes_on_the_results": {"warnings": ["The slab of Ag₂SiS₃ carries a field, by which its levels are put 0.23 eV higher at the interface than in its middle. The values are less sure for that.", "Ag₂SiS₃'s bare levels, and so the dipole, are those of its partly filled plane, and may be far from a real surface's. So may the line-up, where the crystals hardly bond.", "The slab of ZnO carries a field, by which its levels are put 0.62 eV higher at the interface than in its middle. The values are less sure for that.", "Alone, the slab of ZnO has states deep in its gap, as a face that isn't fully reconstructed does. Its bare levels, the dipole and the work may therefore be far from a real surface's, and so may the line-up where the crystals hardly bond.", "In r²SCAN's narrower gaps the two crystals' bands overlap, so charge that passes between them may make the offsets too small.", "The joined cell has rearranged, moving an atom of Ag in Ag₂SiS₃ by 4.3 Å and an atom of O in ZnO by 2.5 Å, and another search could end elsewhere.", "Alone, the slab of ZnO has rearranged, moving an atom of O by 2.1 Å. Its bare levels are that slab's, and the work is measured against it."]}, "run_times": ["structure search with the learned potential PET-MAD and D3 (216 atoms): 658 s on 16 vCPUs (AMD EPYC).", "r²SCAN+rVV10 potentials and edges of a bulk crystal in our DFT code, 2 runs (4 to 24 atoms): 4 to 13 s each on 16 vCPUs (AMD EPYC).", "HSE06 band edges of a bulk crystal in our DFT code (24 atoms): 30 s on 60 vCPUs (AMD EPYC).", "HSE06 band edges of a bulk crystal in our DFT code (4 atoms): 13 s on 16 vCPUs (Intel Xeon).", "r²SCAN+rVV10 relaxation of a slab in our DFT code, 5 runs (72 to 216 atoms): 97 to 2,425 s each on 16 vCPUs (AMD EPYC, Intel Xeon).", "r²SCAN+rVV10 single point of a slab in our DFT code, 5 runs (72 to 216 atoms): 31 to 319 s each on 16 vCPUs (AMD EPYC)."]}